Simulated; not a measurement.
{"material": "Pa-3 PdAs₂(111) on Fm-3m SrF₂(111)", "family": "metals on semiconductors and insulators", "design": {"substrate": "SrF2", "film": "PdAs2", "fit": 1}, "method": "One abrupt interface between two stoichiometric slabs in vacuum, at 0 K, with the film strained to the substrate. Indices are on the axes of each space group's standard setting. Each crystal was relaxed beforehand in r²SCAN+rVV10 in VASP. The learned potential PET-MAD ranked its faces and endings, and with D3 chose the arrangement, and but for magnetic metals and some other magnets set the film's thinning and inner displacements and each slab's far face, which DFT holds as they are. r²SCAN+rVV10 in our DFT code (PAW, 480 eV, dipole correction) relaxed up to 6 Å on each side of the interface, and the same atoms of each slab alone, for up to three pairs of endings. The values are those of the pair with the highest work of separation less the cost of its two cuts, which is the potential's less what the bare slabs gain in DFT. Band edges are those of the unstrained bulk crystals in HSE06, plus any spin–orbit shift from r²SCAN in VASP, lined up by the atoms' potentials in each slab's middle, and followed to the interface along any field there.", "check_against_measurements": {"summary": "The barriers were compared with published measurements on 249 pairs, whatever face was measured and with a pair's two barriers related by its measured gap, and were 0.45 eV off for electrons and 0.53 for holes (root mean square), with the largest misses on wide gaps. Their differences between two substrates under one metal beat predicting none, though for electrons only narrowly without the gaps of over 5 eV, but those between two metals on one substrate didn't: they were 0.44 eV off against 0.38, though 70% of those measured at 0.2 eV or more had the right sign. The works were compared with those of 62 pairs, mostly from liquid drops on ceramics or glass and then raised by 28% (the median by which the solid metals' calculated surface energies exceed their liquids' measured surface tensions), and were 0.76 J/m² too high on average, most of all on nitrides, SiC and diamond, and their differences were worse than predicting none (1.04 against 0.54 J/m²). The dipole is unchecked. Where two metals' barriers were calculated to differ by 0.65 eV or more, the measured difference was typically a third of that, so a ranking of metals is the calculation's, and may not hold in real contacts. The 25 electron barriers that were calculated at 0.6 eV or less, with 1.5 eV or more for holes, were 0.5 eV too low on average. About a fifth of the library was added after this comparison: most of its magnets, ordered alloys and semimetals, every crystal of over 24 atoms, and those with Pr, Nd or a noble gas. Eleven electron barriers with those metals, seven of them Cr's, were then 0.77 eV off, or 0.43 without Cr on BN, which was 2.2 eV too low. Three more were stopped unfinished.", "properties": {"electron barrier": {"bar": "missed, with an error in a change of substrate of 0.63 eV, against a bar of 0.40 and 1.31 for predicting no change", "least_change_taken_as_resolved": "0.65 eV"}, "hole barrier": {"bar": "missed, with an error in a change of substrate of 0.80 eV, against a bar of 0.40 and 1.71 for predicting no change", "least_change_taken_as_resolved": "0.8 eV"}}, "failed": {"a barrier's change between two metals on one substrate": "an error of 0.44 eV, against a bar of 0.40 and 0.38 for predicting no change", "work of separation": "an error in a change of 1.04 J/m², against a bar of 0.45 and 0.54 for predicting no change"}}, "known_limit": "Against measurements of liquid metals on crystals with a gap, this method's works of separation did worse than predicting no change. They are those of ideal, clean faces, and can be many times the measured ones, above all on diamond, SiC and nitrides. Our DFT code often warns that a k-mesh, which is shifted off Γ, lacks the crystal's symmetry. For 107 bulk crystals with that warning, the HSE06 gaps were within 0.1 eV of VASP's. Its effect on the slabs is untested.", "warnings": ["Nothing tests how far the two crystals would react in time, or whether this interface could be grown. Other faces, endings or oxygen contents can give very different values."], "substrate": {"formula": "SrF2", "space_group": "Fm-3m", "lattice_lengths_A": [5.774, 5.774, 5.774], "face": "(111)", "cells_in_the_ending": 1, "outer_planes_before_relaxing": "F, Sr at 0.8 Å, F at 1.7 Å", "on_the_relaxed_bare_face": "each element's outermost atom lies at a depth of 0.0 Å for F and 0.8 Å for Sr", "hse06_gap_eV": 9.07, "r2scan_rvv10_gap_without_spin_orbit_coupling_eV": 7.5, "spin_orbit_coupling_included": true, "bare_ionisation_energy_eV": 9.41, "bare_electron_affinity_eV": 0.34}, "film": {"formula": "PdAs2", "space_group": "Pa-3", "lattice_lengths_A": [6.01, 6.01, 6.01], "face": "(111)", "cells_in_the_ending": 1, "outer_planes_before_relaxing": "As, Pd₄ at 0.5 Å, As at 1.0 Å, As₃ at 1.9 Å", "on_the_relaxed_bare_face": "each element's outermost atom lies at a depth of 0.0 Å for As and 0.7 Å for Pd", "note": "The lattice lengths are the unstrained crystal's, and the bare levels the strained film's.", "bare_work_function_eV": 4.48}, "fit": "1 cell of PdAs₂(111) on 4 of SrF₂(111), with [1-10] along [10-1], in 57.7 Å² and 120 atoms; the film is strained by −3.9% and −3.9% in the plane and +3.9% along its normal", "values": {"electron_barrier_eV": 3.06, "hole_barrier_eV": 6.01, "work_of_separation_J_per_m2": 0.56, "shortest_distance_across_A": 2.33, "interface_dipole_eV": 1.09}, "standard_errors": {}, "definitions": {"electron_barrier_eV": "The substrate's conduction edge less the Fermi level.", "hole_barrier_eV": "The Fermi level less the substrate's valence edge.", "work_of_separation_J_per_m2": "The energy to part the interface into two relaxed slabs, with the film still strained.", "shortest_distance_across_A": "The shortest distance between an atom of the substrate and one of the film.", "interface_dipole_eV": "How far joining raises the film's levels against the substrate's, from where a common vacuum level puts them."}, "search": ["the learned potential PET-MAD, with D3's dispersion, relaxed 48 placings of 3 pairs of endings, and has a work of separation of 0.65 J/m² for this one", "SrF₂ ends, before relaxing and in one cell of its face, in F, Sr at 0.8 Å, F at 1.7 Å", "PdAs₂ ends, before relaxing and in one cell of its face, in As, Pd₄ at 0.5 Å, As at 1.0 Å, As₃ at 1.9 Å"], "other_endings": ["in the same DFT with PdAs₂ ending in As₃, As at 0.8 Å, Pd₄ at 1.3 Å, As at 1.9 Å, which ranks 0.30 J/m² behind: electron barrier 4.63 eV, hole barrier 4.44 eV, dipole −0.07 eV and work of separation 0.35 J/m², with a bare work function of 4.90 eV for PdAs₂ and As–F nearest across (its joined cell's furthest atom, of As, moved 1.13 Å; less sure, for a rearranged bare slab)", "in the same DFT with PdAs₂ ending in As₃, As₃ at 0.8 Å, As at 1.6 Å, Pd₄ at 2.1 Å, which ranks 0.32 J/m² behind: electron barrier 4.63 eV, hole barrier 4.44 eV, dipole +0.13 eV and work of separation 0.25 J/m², with a bare work function of 5.10 eV for PdAs₂ and As–F nearest across (its joined cell's furthest atom, of As, moved 0.99 Å)"], "bonding": "shortest distance across 2.33 Å (Pd–F, the film's atom first); contacts within 1.17 times their covalent radii and 0.7 Å of both atoms' shortest: As–Sr 5.2 per nm² at 3.50–3.51 Å", "structure": {"cell_A": [[8.165, 0.0, 0.0], [-4.083, 7.072, 0.0], [0.0, 0.0, 48.0]], "symbols": "F Sr F F Sr F F Sr F F Sr F F Sr F F Sr F F Sr F F Sr F F Sr F F Sr F F Sr F F Sr F F Sr F F Sr F F Sr F F Sr F F Sr F F Sr F F Sr F F Sr F F Sr F F Sr F F Sr F F Sr F As As As As As As As Pd Pd Pd Pd As As As As As As As As Pd Pd Pd Pd As As As As As As As As Pd Pd Pd Pd As As As As As As As As Pd Pd Pd Pd As", "substrate_atoms": 72, "positions_from_the_learned_potential_A": [[0.0, 0.0, 7.21], [2.04, 1.18, 8.02], [0.0, 2.36, 8.86], [2.04, 1.18, 10.5], [-0.0, 2.36, 11.34], [0.0, 0.0, 12.17], [0.0, 2.36, 13.84], [0.0, 0.0, 14.67], [2.04, 1.18, 15.51], [0.0, 0.0, 17.17], [2.04, 1.18, 18.01], [0.0, 2.36, 18.84], [2.04, 1.18, 20.51], [-0.0, 2.35, 21.31], [-0.0, 0.01, 22.2], [0.0, 2.36, 23.83], [-0.01, 0.02, 24.66], [2.13, 1.13, 25.45], [-2.04, 3.54, 7.21], [0.0, 4.71, 8.02], [-2.04, 5.89, 8.86], [0.0, 4.72, 10.5], [-2.04, 5.89, 11.34], [-2.04, 3.54, 12.17], [-2.04, 5.89, 13.84], [-2.04, 3.54, 14.67], [-0.0, 4.71, 15.51], [-2.04, 3.54, 17.17], [0.0, 4.71, 18.01], [-2.04, 5.89, 18.84], [0.0, 4.71, 20.51], [-2.05, 5.89, 21.31], [-2.04, 3.53, 22.2], [-2.08, 5.87, 23.83], [-2.03, 3.53, 24.66], [-0.01, 4.82, 25.44], [4.09, 0.0, 7.21], [6.13, 1.18, 8.02], [4.09, 2.36, 8.86], [6.13, 1.18, 10.5], [4.08, 2.36, 11.34], [4.08, -0.0, 12.17], [4.08, 2.36, 13.84], [4.08, -0.0, 14.67], [6.12, 1.18, 15.51], [4.08, -0.0, 17.17], [6.12, 1.18, 18.01], [4.08, 2.36, 18.84], [6.12, 1.18, 20.51], [4.08, 2.36, 21.31], [-0.0, 7.07, 22.16], [4.09, 2.4, 23.83], [-0.0, 7.07, 24.58], [6.03, 1.11, 25.44], [2.05, 3.54, 7.21], [4.08, 4.71, 8.02], [2.05, 5.89, 8.86], [4.08, 4.72, 10.5], [2.04, 5.89, 11.34], [2.04, 3.54, 12.17], [2.04, 5.89, 13.84], [2.04, 3.54, 14.67], [4.08, 4.71, 15.51], [2.04, 3.54, 17.17], [4.08, 4.71, 18.01], [2.04, 5.89, 18.84], [4.08, 4.71, 20.51], [2.05, 5.89, 21.31], [2.04, 3.53, 22.2], [2.08, 5.87, 23.83], [2.03, 3.52, 24.66], [4.08, 4.71, 25.51], [5.28, 2.47, 40.79], [-2.74, 6.89, 40.79], [1.52, 4.81, 40.79], [-2.11, 4.67, 39.85], [3.13, 6.46, 39.85], [3.04, 3.04, 39.85], [4.08, 0.01, 39.49], [4.07, 4.73, 38.34], [2.01, 1.11, 38.62], [0.07, 4.75, 38.61], [6.06, 1.25, 38.61], [-0.01, 2.37, 38.02], [2.0, 4.81, 37.1], [5.04, 2.89, 37.1], [-2.99, 6.48, 37.1], [6.1, 0.01, 36.38], [3.06, 1.76, 36.38], [-1.02, 5.34, 36.39], [-0.01, 2.37, 35.55], [4.08, 0.01, 34.95], [-2.05, 3.55, 34.96], [8.16, 0.01, 34.95], [2.03, 3.55, 34.95], [4.07, 4.73, 34.36], [2.04, 0.07, 33.54], [0.96, 5.3, 33.54], [5.14, 1.75, 33.54], [2.03, 2.32, 32.76], [-0.98, 4.16, 32.76], [7.09, 0.63, 32.76], [4.07, 4.73, 31.94], [-0.01, 2.37, 31.36], [2.04, 5.92, 31.34], [4.06, 2.37, 31.34], [-2.04, 5.89, 31.35], [4.07, 0.01, 30.68], [6.12, 2.47, 29.94], [0.91, 0.55, 29.94], [1.1, 4.08, 29.94], [-2.06, 4.74, 29.08], [3.04, 6.48, 29.07], [3.07, 2.96, 29.07], [4.07, 0.01, 28.26], [4.08, 4.73, 27.8], [1.95, 1.13, 27.84], [0.07, 4.69, 27.84], [6.1, 1.28, 27.83], [-0.01, 2.37, 27.29]], "relaxed_positions_A": [[0.0, 0.0, 7.21], [2.04, 1.18, 8.02], [0.0, 2.36, 8.86], [2.04, 1.18, 10.5], [-0.0, 2.36, 11.34], [0.0, 0.0, 12.17], [0.0, 2.36, 13.84], [0.0, 0.0, 14.67], [2.04, 1.18, 15.51], [0.0, 0.0, 17.17], [2.04, 1.18, 18.01], [0.0, 2.36, 18.84], [2.04, 1.18, 20.51], [-0.0, 2.36, 21.33], [-0.0, 0.01, 22.19], [0.0, 2.36, 23.8], [-0.0, 0.02, 24.68], [2.13, 1.13, 25.4], [-2.04, 3.54, 7.21], [0.0, 4.71, 8.02], [-2.04, 5.89, 8.86], [0.0, 4.72, 10.5], [-2.04, 5.89, 11.34], [-2.04, 3.54, 12.17], [-2.04, 5.89, 13.84], [-2.04, 3.54, 14.67], [0.0, 4.71, 15.51], [-2.04, 3.54, 17.17], [0.0, 4.71, 18.01], [-2.04, 5.89, 18.84], [0.0, 4.71, 20.51], [-2.05, 5.89, 21.34], [-2.04, 3.53, 22.19], [-2.07, 5.88, 23.82], [-2.02, 3.53, 24.68], [0.0, 4.82, 25.41], [4.09, 0.0, 7.21], [6.13, 1.18, 8.02], [4.09, 2.36, 8.86], [6.13, 1.18, 10.5], [4.08, 2.36, 11.34], [4.08, 0.0, 12.17], [4.08, 2.36, 13.84], [4.08, 0.0, 14.67], [6.12, 1.18, 15.51], [4.08, 0.0, 17.17], [6.12, 1.18, 18.01], [4.08, 2.36, 18.84], [6.12, 1.18, 20.51], [4.08, 2.37, 21.34], [0.0, 7.07, 22.15], [4.08, 2.4, 23.82], [0.0, 7.07, 24.6], [6.04, 1.13, 25.4], [2.05, 3.54, 7.21], [4.08, 4.71, 8.02], [2.05, 5.89, 8.86], [4.08, 4.72, 10.5], [2.04, 5.89, 11.34], [2.04, 3.54, 12.17], [2.04, 5.89, 13.84], [2.04, 3.54, 14.67], [4.08, 4.71, 15.51], [2.04, 3.54, 17.17], [4.08, 4.71, 18.01], [2.04, 5.89, 18.84], [4.08, 4.71, 20.51], [2.05, 5.89, 21.34], [2.04, 3.53, 22.19], [2.07, 5.87, 23.82], [2.03, 3.52, 24.68], [4.08, 4.72, 25.46], [5.27, 2.46, 40.79], [-2.75, 6.88, 40.79], [1.52, 4.8, 40.79], [-2.12, 4.66, 39.85], [3.13, 6.45, 39.85], [3.04, 3.03, 39.85], [4.07, -0.0, 39.49], [4.07, 4.71, 38.34], [2.01, 1.1, 38.61], [0.06, 4.73, 38.61], [6.05, 1.23, 38.61], [-0.01, 2.35, 38.02], [2.0, 4.79, 37.1], [5.03, 2.88, 37.1], [-2.99, 6.47, 37.1], [6.09, -0.0, 36.38], [3.06, 1.75, 36.38], [-1.02, 5.33, 36.38], [-0.01, 2.36, 35.54], [4.07, 0.0, 34.95], [-2.05, 3.54, 34.96], [8.15, 0.0, 34.95], [2.03, 3.53, 34.95], [4.07, 4.71, 34.36], [2.04, 0.05, 33.54], [0.95, 5.28, 33.54], [5.13, 1.73, 33.54], [2.02, 2.3, 32.78], [-0.98, 4.14, 32.77], [7.09, 0.62, 32.76], [4.07, 4.71, 31.95], [-0.0, 2.36, 31.37], [2.04, 5.9, 31.33], [4.07, 2.35, 31.35], [-2.04, 5.88, 31.34], [4.06, -0.0, 30.7], [6.13, 2.48, 29.96], [0.91, 0.55, 29.94], [1.09, 4.05, 29.95], [-2.08, 4.73, 29.08], [3.06, 6.46, 29.08], [3.07, 2.97, 29.12], [4.07, 0.02, 28.29], [4.05, 4.69, 27.79], [2.0, 1.19, 27.88], [0.03, 4.7, 27.87], [6.12, 1.25, 27.88], [-0.0, 2.37, 27.29]], "largest_force_eV_per_A": 0.01}, "run_times": ["structure search with the learned potential PET-MAD and D3 (120 atoms): 230 s on 16 vCPUs (AMD EPYC).", "r²SCAN+rVV10 potentials and edges of a bulk crystal in our DFT code (3 atoms): 8 s on 16 vCPUs (Intel Xeon).", "HSE06 band edges of a bulk crystal in our DFT code (3 atoms): 9 s on 16 vCPUs (Intel Xeon).", "r²SCAN+rVV10 relaxation of a slab in our DFT code, 7 runs (48 to 120 atoms): 47 to 580 s each on 16 vCPUs (Intel Xeon).", "r²SCAN+rVV10 single point of a slab in our DFT code, 3 runs (120 atoms): 265 to 371 s each on 60 vCPUs (AMD EPYC, Intel Xeon).", "r²SCAN+rVV10 single point of a slab in our DFT code, 4 runs (48 to 72 atoms): 149 to 283 s each on 16 vCPUs (Intel Xeon)."]}